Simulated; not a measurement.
{"formula": "SrAgSn", "space_group": "Imm2", "property": "orbital make-up of the electronic states", "method": {"name": "r²SCAN, with Löwdin's projections of the states", "program": "our DFT code", "known_error": "In our tests on 61 crystals, our DFT code and VASP agreed within 0.05 eV on a centre and 1 point on a share nine times in ten, but another choice of orbitals often changes a share by 10 to 60% of itself, and typically moves a centre by 0.1 eV, or by 0.3 for an early metal's d and 0.7 for a metal's p."}, "notes": ["Our DFT code projects the states on free atoms' orbitals, made orthogonal by Löwdin's method, and our own script averages over energy, so counts and shares are approximate.", "A shell's centre is the mean energy of the middle 80% of its filled states, over all its element's atoms, and its marks are the means around their 10% and 90% points. Its count includes its share of the bonds, so a formally empty shell has one too.", "Energies are from the Fermi level, and states are counted down to −12 eV, or −17 for Sn 5s and Sn 5p. A shell may have gaps between its marks, so its centre is a mean and needn't be a level. Weight in a distant band can pull a mark far out, and the centre too.", "Densities of states are of both spins, and are converged to about 5%, except beside narrow peaks and in dips. Those at the Fermi level are averaged over about 0.1 eV, so beside a steep edge they take in its tail.", "The rest of the states lies in shells that aren't named, such as most elements' outer s, or in no orbital, as between the atoms. Most metals' empty p shells aren't projected on, so their neighbours' counts and shares take in part of that weight.", "The empty d shell of Sr is projected on for the shares, and not for the counts.", "The d shell of Sr is wide enough to take in part of the neighbours' states, so its weight at the Fermi level can be too high.", "These states are calculated without spin–orbit coupling, which would split Sn 5p."], "structure": {"cell": {"a": 4.948, "b": 7.751, "c": 8.528}, "sites": [["Sr", "2a", 0, 0, 0], ["Sr", "2b", 0, 0.5, 0.0639], ["Ag", "4d", 0, 0.2208, 0.3673], ["Sn", "4d", 0, 0.299, 0.6993]], "relaxed_in": "r²SCAN", "starting_structure": "a guess, made by putting other elements into another crystal's structure, and relaxing or resizing it with learned potentials"}, "values": {"filled_shells": {"Ag 4d": {"electrons_per_atom": 9.9, "centre_eV": -5.28, "lower_mark_eV": -5.6, "upper_mark_eV": -4.7}, "Sn 5s": {"electrons_per_atom": 1.6, "centre_eV": -7.67, "lower_mark_eV": -8.9, "upper_mark_eV": -3.5}, "Sn 5p": {"electrons_per_atom": 3.7, "centre_eV": -2.37, "lower_mark_eV": -5.2, "upper_mark_eV": -0.9}}, "states_at_the_fermi_level_per_eV_per_atom": 0.33, "mean_states_per_eV_per_atom_in_ranges_from_the_fermi_level": {"−1.5 to 0 eV": 0.31, "−0.3 to 0 eV": 0.17, "0 to 0.3 eV": 0.49, "0 to 1.5 eV": 0.52}, "shares_at_the_fermi_level_percent": {"Sr 4d": 40, "Sn 5p": 32, "Sn 5s": 4, "Ag 4d": 3, "the rest": 21}, "states_at_the_fermi_level_per_eV_per_atom_of_its_element": {"Sr 4d": 0.39, "Ag 4d": 0.031, "Sn 5s": 0.041, "Sn 5p": 0.32}}, "ground_state": {"method": "r²SCAN", "program": "our DFT code", "energy_above_hull_meV_per_atom": 0, "magnetic_order": "none"}, "notes_on_the_results": {"notes": ["Within 1.5 eV of the Fermi level the density of states, per eV and atom and averaged over about 0.1 eV, is highest (0.71) at +1.15 eV. Within 1.5 eV of the Fermi level it is lowest (0.11) at −0.25 eV.", "The remaining notes are on the crystal's structure and ground state.", "An estimate puts this formula's other structure higher. It rests on a stored DFT result in our DFT code's r²SCAN+rVV10, shifted by a fit to the scale of our DFT code's r²SCAN. Only the shift depends on a structure that a learned potential relaxed."]}, "run_times": {"this_property": ["Our DFT code, r²SCAN single point with density of states, 2 runs (6 atoms, 8×8×8 k-mesh, 15×15×15 k-mesh for the density of states): 47 to 57 s each on 16 vCPUs (AMD EPYC).", "Of these, the runs added for the analysis of the shells (methods run: r²SCAN) used 13 vCPU-minutes.", "Of these, the runs added for the analysis of the Fermi level (methods run: r²SCAN) used 15 vCPU-minutes.", "A calculation may also rest on runs that weren't added for it."]}}